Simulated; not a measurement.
{"formula": "PtP2O6", "space_group": "Pmna", "property": "elastic stiffness", "method": {"name": "r²SCAN, from the stresses under strains of about 1% with the atoms relaxed, at 0 K", "program": "dft", "known_error": "In our tests of r²SCAN on semiconductors and insulators without moments, the bulk modulus was typically 6% from the measured one (167 crystals), and the shear modulus 4%, mostly too high (57)."}, "notes": ["The constants are the independent ones, in Voigt's notation, with x along a and y in the plane of a and b.", "The first three moduli are a polycrystal's, as Hill's means of Reuss's and Voigt's bounds, and they give the sound speeds and the Debye temperature. The hydrostatic bulk modulus is a single crystal's, in the limit of zero pressure. The minimum conductivity is Cahill's estimate of what vibrations alone would carry in the same solid fully disordered, at high temperature, and isn't the crystal's.", "An elastically stable crystal can still have unstable vibrations.", "The values leave out spin–orbit coupling.", "The remaining notes are on the crystal's structure and ground state.", "In our tests on compounds of Rh, Ir, Pd, Pt or Au with oxygen or a halogen, the gap in r²SCAN was typically 30 to 50% narrower than HSE06's, which may itself be too wide.", "With spin–orbit coupling a gap in r²SCAN is usually too narrow, so it needn't be nearer the real one than the gap without."], "caution": "Some of these results are doubtful; see the notes after them.", "values": {"bulk_modulus_GPa": 37.8, "shear_modulus_GPa": 21.6, "young_modulus_GPa": 54.4, "poisson_ratio": 0.26, "elastically_stable": true, "elastic_constants_GPa": {"C11": 153, "C12": 50.5, "C13": 19.4, "C22": 72.8, "C23": -10.2, "C33": 67.4, "C44": 15.4, "C55": 9.0, "C66": 25.4}, "density_g_per_cm3": 4.79, "hydrostatic_bulk_modulus_GPa": 29.7, "bulk_modulus_bounds_GPa": [29.7, 45.8], "shear_modulus_bounds_GPa": [17.7, 25.5], "universal_anisotropy_index": 2.8, "bulk_over_shear_modulus": 1.75, "young_moduli_along_x_y_z_GPa": [107, 51.8, 60.0], "linear_compressibilities_along_x_y_z_per_TPa": [-1.41, 17.2, 17.8], "longitudinal_sound_speed_km_per_s": 3.73, "transverse_sound_speed_km_per_s": 2.12, "mean_sound_speed_km_per_s": 2.36, "debye_temperature_K": 294, "minimum_lattice_thermal_conductivity_W_per_m_K": 0.78}, "structure": {"cell": {"a": 12.47, "b": 4.584, "c": 4.286}, "sites": [["Pt", "2a", 0, 0, 0], ["P", "4f", 0.1723, 0.5, 0], ["O", "4g", 0.25, 0.3531, 0.25], ["O", "8i", 0.114, 0.264, 0.8277]], "relaxed_in": "r²SCAN", "starting_structure": "a guess, made by putting other elements into another crystal's structure, and relaxing or resizing it with learned potentials"}, "ground_state": {"method": "r²SCAN", "program": "dft", "energy_above_hull_meV_per_atom": 0, "magnetic_order": "none"}, "notes_on_the_results": {"notes": ["The crystal is so anisotropic that its polycrystal's moduli are only a rough guide."]}, "run_times": {"this_property": ["r²SCAN relaxation in a fixed cell for the elastic constants, 7 runs (18 atoms, 80 k-points): from 8 s (3 steps) to 23 s (6 steps) on 16 vCPUs (AMD EPYC), summing to 2.1 min."]}}